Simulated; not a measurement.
{"formula": "CsAg2F7", "space_group": "C2/c", "property": "effective masses", "method": {"name": "r²SCAN without spin–orbit coupling or phonons, as the bare bands' conductivity masses, averaged over each edge's carriers at 300 K", "program": "The DFT code and BoltzTraP2 26.3.1"}, "notes": ["A carrier's mass is the harmonic mean over directions.", "The distance to the next band is the least at one k-point, among the states within 0.1 eV of the edge.", "Values are capped at 50 mₑ. A heavier mass is only rough, and the interpolation's noise can make it far too light.", "Coordinates of k are in the reciprocal axes of the conventional cell.", "The remaining notes are on the crystal's structure and ground state.", "In our tests on oxides and fluorides of Cu or Ag that is beyond divalent, the gap in r²SCAN was typically 45 to 65% narrower than HSE06's, which may itself be too wide."], "caution": "Some of these results are doubtful; see the notes after them.", "structure": {"cell": {"a": 11.32, "b": 10.771, "c": 6.728, "beta": 120.16}, "sites": [["Cs", "4e", 0, 0.1919, 0.25], ["Ag", "8f", 0.1828, 0.3962, 0.865], ["F", "4e", 0, 0.6837, 0.25], ["F", "8f", 0.1404, 0.0359, 0.0284], ["F", "8f", 0.1285, 0.4591, 0.4639], ["F", "8f", 0.2376, 0.2474, 0.7739]], "relaxed_in": "r²SCAN", "starting_structure": "a guess, made by putting other elements into another crystal's structure, and relaxing or resizing it with learned potentials"}, "values": {"electron_mass_mₑ": 7.6, "electron_masses_by_direction_mₑ": {"at 12° from a": 3.0, "at 12° from the normal to the ab plane": 20, "along b": "over 50"}, "electron_density_of_states_mass_mₑ": 13, "effective_density_of_conduction_states_at_300_K_per_cm3": 1.2e+21, "conduction_bottom_at": "near k = (0.49, 0, −0.04)", "distance_to_the_next_conduction_band_eV": 0.0, "hole_mass_mₑ": 7.6, "hole_masses_by_direction_mₑ": {"along b": 6.1, "at 5° from c": 7.3, "at 5° from the normal to the bc plane": 10}, "hole_density_of_states_mass_mₑ": 7.7, "effective_density_of_valence_states_at_300_K_per_cm3": 5.4e+20, "valence_top_at": "Γ", "distance_to_the_next_valence_band_eV": 0.0}, "ground_state": {"method": "r²SCAN", "program": "dft", "energy_above_hull_meV_per_atom": 0, "magnetic_order": "none"}, "notes_on_the_results": {"notes": ["Electrons, whose edge lies at a point near k = (0.49, 0, −0.04): 3.05 mₑ at 12° from a, 20.5 at 12° from the normal to the ab plane and 58 along b, with a harmonic mean of 7.61. Their density-of-states mass, with all bands and valleys, is 12.9 mₑ. At the edge's own wavevector, the next band lies 0.22 eV higher. Among the states within 0.1 eV of the edge, that vertical distance falls to zero.", "The gap of these bands, 1.48 eV, is well under HSE06's with spin–orbit coupling, 3.03, so their edges may be other states than the real ones, or have other shapes."], "on_the_method": {"known_error": "We have no test on bands as narrow as its electrons' and holes', whose masses depend strongly on the functional, and whose real carriers often hop as small polarons."}}, "run_times": {"this_property": ["r²SCAN single point with band energies, 5 runs (20 atoms, 32 k-points): from 16 s (bands at 46 k-points) to 41 s (bands at 320 k-points) on 16 vCPUs, summing to 2.3 min.", "r²SCAN single point with band energies (20 atoms, 32 k-points, bands at 1 k-point): 23 s on 4 vCPUs (Intel Xeon).", "BoltzTraP2, band interpolation and Boltzmann transport (20 atoms, 7 bands, 563 irreducible k-points): 5 s on 4 vCPUs (Intel Xeon).", "Together these used 38 vCPU-minutes."]}}